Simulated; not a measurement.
{"material": "Pnma YScO₃(110) on Pmc2₁ AlInN₂(010) [wurtzite (10-10)]", "family": "junctions of semiconductors and insulators", "design": {"substrate": "AlInN2", "film": "YScO3", "fit": 1}, "method": "One abrupt interface between two stoichiometric slabs in vacuum, at 0 K, with the film strained to the substrate. Indices are on the axes of each space group's standard setting. Each crystal was relaxed beforehand in r²SCAN+rVV10 in VASP. The learned potential PET-MAD ranked its faces and endings, and with D3 chose the arrangement, and but for magnetic metals and some other magnets set the film's thinning and inner displacements and each slab's far face, which DFT holds as they are. r²SCAN+rVV10 in our DFT code (PAW, 480 eV, dipole correction) relaxed up to 6 Å on each side of the interface, and the same atoms of each slab alone, for up to three pairs of endings. The values are those of the pair with the highest work of separation less the cost of its two cuts, which is the potential's less what the bare slabs gain in DFT. Band edges are those of the unstrained bulk crystals in HSE06, plus any spin–orbit shift from r²SCAN in VASP, lined up by the atoms' potentials in each slab's middle, and followed to the interface along any field there.", "check_against_measurements": {"summary": "The valence offsets were compared with published measurements on 103 pairs, whatever face was measured, and the conduction offsets on 40, many of them derived from measured gaps. They were 0.91 and 0.93 eV off (root mean square). Half of the valence offsets were within 0.38 eV, but 19 missed by over 1 eV, and the worst by 3.9 eV. Sorted afterwards, those with a face that is said to be made neutral by a partly filled plane, or with a warning of a field, did no better than predicting no change, and those with a gap of over 6 eV were about 1.2 eV off. The work and the dipole are unchecked. About a fifth of the library was added after this comparison: most of its magnets, ordered alloys and semimetals, every crystal of over 24 atoms, and those with Pr, Nd or a noble gas.", "properties": {"valence offset": {"bar": "missed, with a mean error in a change of 0.92 eV, against a bar of 0.35 and 1.76 for predicting no change", "least_change_taken_as_resolved": "0.95 eV"}, "conduction offset": {"bar": "missed, with a mean error in a change of 0.70 eV, against a bar of 0.35 and 1.42 for predicting no change", "least_change_taken_as_resolved": "0.95 eV"}}}, "warnings": ["Under this face, AlInN₂'s ordered cell has planes with unlike shares of In and Al, where a random alloy's are alike. So its bare levels and the values belong to this ordering and ending, and needn't be the alloy's.", "AlInN₂ is a small ordered cell, which stands for a crystal whose mixed atoms are usually disordered. Its gap and band edges may differ from a random one's by a few tenths of an eV.", "Nothing tests how far the two crystals would react in time, or whether this interface could be grown. Other faces, endings or oxygen contents can give very different values."], "caution": "Some of these results are doubtful; see the notes after them.", "substrate": {"formula": "AlInN2", "space_group": "Pmc2_1", "lattice_lengths_A": [3.288, 5.762, 5.368], "face": "(010)", "cells_in_the_ending": 1, "outer_planes_before_relaxing": "InN, AlN at 1.0 Å, AlN at 2.7 Å", "on_the_relaxed_bare_face": "each element's outermost atom lies at a depth of 0.0 Å for N, 0.1 Å for In and 0.8 Å for Al", "hse06_gap_eV": 2.51, "r2scan_rvv10_gap_without_spin_orbit_coupling_eV": 1.75, "spin_orbit_coupling_included": true, "bare_ionisation_energy_eV": 6.04, "bare_electron_affinity_eV": 3.53}, "film": {"formula": "YScO3", "space_group": "Pnma", "lattice_lengths_A": [5.715, 7.888, 5.417], "face": "(110)", "cells_in_the_ending": 1, "outer_planes_before_relaxing": "O₂, YO at 0.7 Å, Sc₂ at 1.4 Å, YO at 2.1 Å (the cut goes through a plane of YO₃, and leaves it partly filled, with O₂)", "on_the_relaxed_bare_face": "each element's outermost atom lies at a depth of 0.0 Å for O, 0.5 Å for Y and 1.2 Å for Sc", "note": "The lattice lengths are the unstrained crystal's, and the bare levels the strained film's.", "hse06_gap_eV": 6.3, "r2scan_rvv10_gap_without_spin_orbit_coupling_eV": 5.03, "spin_orbit_coupling_included": true, "bare_ionisation_energy_eV": 7.56, "bare_electron_affinity_eV": 1.26}, "fit": "1 cell of YScO₃(110) on 3 of AlInN₂(010), with [001] along [001], in 53.0 Å² and 176 atoms; the film is strained by +1.3% and −0.9% in the plane and +0.1% along its normal", "values": {"valence_offset_eV": -1.78, "conduction_offset_eV": 2.0, "work_of_separation_J_per_m2": 1.63, "shortest_distance_across_A": 2.09, "interface_dipole_eV": -0.27, "alignment": "straddling (type I), with the lower conduction edge in AlInN₂ and the higher valence edge in AlInN₂"}, "standard_errors": {}, "definitions": {"valence_offset_eV": "The film's valence edge less the substrate's.", "conduction_offset_eV": "The film's conduction edge less the substrate's.", "work_of_separation_J_per_m2": "The energy to part the interface into two relaxed slabs, with the film still strained.", "shortest_distance_across_A": "The shortest distance between an atom of the substrate and one of the film.", "interface_dipole_eV": "How far joining raises the film's levels against the substrate's, from where a common vacuum level puts them."}, "search": ["the learned potential PET-MAD, with D3's dispersion, relaxed 32 placings of 2 pairs of endings, and has a work of separation of 1.65 J/m² for this one", "AlInN₂ ends, before relaxing and in one cell of its face, in InN, AlN at 1.0 Å, AlN at 2.7 Å", "YScO₃ ends, before relaxing and in one cell of its face, in O₂, YO at 0.7 Å, Sc₂ at 1.4 Å, YO at 2.1 Å (the cut goes through a plane of YO₃, and leaves it partly filled, with O₂)", "AlInN₂'s indices are on its ordered cell's axes, and its (010) is the (10-10) face of its parent wurtzite"], "other_endings": ["in the same DFT with YScO₃ ending in Y, O₂ at 0.5 Å, O at 0.9 Å, Sc₂ at 1.5 Å (the cut goes through a plane of YO₃, and leaves it partly filled, with O₂), which ranks 0.06 J/m² behind: valence offset −1.40 eV, conduction offset +2.39 eV, dipole −1.60 eV and work of separation 1.48 J/m², with a bare ionisation energy of 5.84 eV for YScO₃ and O–In nearest across (its joined cell's furthest atom, of O, moved 1.03 Å)"], "bonding": "shortest distance across 2.09 Å (O–In, the film's atom first); contacts within 1.17 times their covalent radii and 0.7 Å of both atoms' shortest: O–In 3.8 per nm² at 2.09–2.13 Å, Y–N 1.9 per nm² at 2.22 Å, Sc–N 1.9 per nm² at 2.34 Å", "structure": {"cell_A": [[0.0, 5.368, 0.0], [-9.864, 0.0, 0.0], [0.0, 0.0, 56.0]], "symbols": "In N Al N N Al N In In N Al N N Al N In In N Al N N Al N In In N Al N N Al N In In N Al N N Al N In In N Al N N Al N In In N Al N N Al N In In N Al N N Al N In In N Al N N Al N In In N Al N N Al N In In N Al N N Al N In In N Al N N Al N In O O Y O Sc Sc O Y O O O O Y O Sc Sc O Y O O O O Y O Sc Sc O Y O O O O Y O Sc Sc O Y O O O O Y O Sc Sc O Y O O O O Y O Sc Sc O Y O O O O Y O Sc Sc O Y O O O O Y O Sc Sc O Y O O", "substrate_atoms": 96, "positions_from_the_learned_potential_A": [[-6.58, 5.17, 7.6], [-6.58, 3.13, 7.44], [-4.93, 2.66, 8.23], [-4.93, 0.78, 8.47], [-4.93, 3.48, 9.99], [-4.93, 5.35, 10.21], [-6.58, 0.51, 11.02], [-6.58, 2.69, 11.09], [-6.58, 5.36, 13.12], [-6.58, 3.18, 13.2], [-4.93, 2.67, 14.06], [-4.93, 0.8, 14.21], [-4.93, 3.48, 15.76], [-4.93, 5.36, 15.91], [-6.58, 0.5, 16.77], [-6.58, 2.68, 16.85], [-6.58, 5.36, 18.88], [-6.58, 3.18, 18.96], [-4.93, 2.67, 19.82], [-4.93, 0.8, 19.97], [-4.93, 3.48, 21.52], [-4.93, 5.36, 21.67], [-6.58, 0.5, 22.53], [-6.58, 2.68, 22.61], [-6.6, 0.0, 24.65], [-6.61, 3.19, 24.71], [-4.95, 2.69, 25.5], [-4.94, 0.82, 25.69], [-4.99, 3.53, 27.19], [-4.95, 0.03, 27.43], [-6.6, 0.44, 28.26], [-6.54, 2.5, 28.2], [-3.29, 5.17, 7.6], [-3.29, 3.13, 7.44], [-1.64, 2.66, 8.23], [-1.65, 0.78, 8.47], [-1.65, 3.48, 9.99], [-1.64, 5.35, 10.21], [-3.29, 0.51, 11.02], [-3.29, 2.69, 11.09], [-3.29, 5.36, 13.12], [-3.29, 3.18, 13.2], [-1.64, 2.67, 14.06], [-1.64, 0.8, 14.21], [-1.64, 3.48, 15.76], [-1.64, 5.36, 15.91], [-3.29, 0.5, 16.77], [-3.29, 2.68, 16.85], [-3.29, 5.36, 18.88], [-3.29, 3.18, 18.96], [-1.64, 2.67, 19.82], [-1.64, 0.8, 19.97], [-1.64, 3.48, 21.52], [-1.64, 5.36, 21.67], [-3.29, 0.5, 22.53], [-3.29, 2.68, 22.61], [-3.27, 0.02, 24.65], [-3.27, 3.2, 24.71], [-1.6, 2.69, 25.53], [-1.59, 0.81, 25.71], [-1.55, 3.53, 27.21], [-1.57, 0.03, 27.43], [-3.24, 0.63, 28.15], [-3.27, 2.75, 28.09], [-0.0, 5.17, 7.6], [-0.0, 3.13, 7.44], [-8.22, 2.66, 8.23], [-8.22, 0.78, 8.47], [-8.22, 3.48, 9.99], [-8.22, 5.35, 10.21], [-0.0, 0.51, 11.02], [-0.0, 2.69, 11.09], [0.0, 5.36, 13.12], [0.0, 3.18, 13.2], [-8.22, 2.67, 14.06], [-8.22, 0.8, 14.21], [-8.22, 3.48, 15.76], [-8.22, 5.36, 15.91], [0.0, 0.5, 16.77], [0.0, 2.68, 16.85], [0.0, 5.36, 18.88], [0.0, 3.18, 18.96], [-8.22, 2.67, 19.82], [-8.22, 0.8, 19.97], [-8.22, 3.48, 21.52], [-8.22, 5.36, 21.67], [0.0, 0.5, 22.53], [0.0, 2.68, 22.61], [-9.84, 5.36, 24.62], [-9.83, 3.19, 24.69], [-8.24, 2.64, 25.6], [-8.25, 0.76, 25.78], [-8.25, 3.42, 27.36], [-8.24, 5.31, 27.53], [-9.85, 0.42, 28.51], [-0.05, 2.62, 28.41], [-3.9, 1.38, 48.56], [-2.24, 4.09, 48.03], [-4.3, 3.34, 48.0], [-6.33, 4.57, 47.85], [-7.48, 3.25, 47.02], [-2.71, 0.54, 47.32], [-9.07, 2.04, 46.81], [-0.99, 3.34, 46.35], [-5.74, 2.48, 46.34], [-4.04, 4.93, 46.09], [-2.89, 2.23, 45.97], [-1.15, 0.07, 45.83], [-6.07, 0.37, 45.91], [-8.1, 4.49, 45.6], [-9.25, 0.82, 45.06], [-4.32, 3.28, 44.88], [-0.5, 2.38, 44.33], [-2.45, 0.79, 44.09], [-7.42, 1.45, 44.16], [-5.81, 4.38, 43.88], [-4.5, 1.69, 43.64], [-2.89, 4.05, 43.54], [-7.88, 3.53, 43.5], [-9.81, 5.05, 43.25], [-1.07, 3.38, 42.65], [-6.0, 0.7, 42.65], [-2.18, 1.72, 42.07], [-4.17, 3.27, 41.79], [-9.13, 2.69, 41.75], [-7.47, 5.05, 41.54], [-6.22, 2.37, 41.43], [-4.58, 0.01, 41.23], [-9.52, 0.58, 41.18], [-1.67, 4.4, 40.91], [-2.77, 0.7, 40.33], [-7.7, 3.38, 40.33], [-3.87, 2.36, 39.75], [-5.88, 0.82, 39.48], [-0.95, 1.39, 39.44], [-9.18, 4.4, 39.23], [-7.93, 1.72, 39.12], [-6.27, 4.07, 38.91], [-1.37, 3.5, 38.87], [-3.35, 5.04, 38.59], [-4.47, 3.38, 38.02], [-9.4, 0.7, 38.02], [-5.58, 1.72, 37.44], [-7.56, 3.27, 37.16], [-2.66, 2.69, 37.12], [-1.0, 5.05, 36.91], [-9.62, 2.37, 36.8], [-7.98, 0.01, 36.6], [-3.05, 0.58, 36.55], [-5.07, 4.4, 36.28], [-6.16, 0.7, 35.7], [-1.23, 3.38, 35.7], [-7.27, 2.37, 35.11], [-9.19, 0.83, 34.79], [-4.32, 1.36, 34.82], [-2.73, 4.38, 34.67], [-1.39, 1.68, 34.46], [-9.69, 4.09, 34.2], [-4.79, 3.48, 34.33], [-6.77, 5.07, 34.01], [-7.88, 3.45, 33.29], [-2.87, 0.62, 33.46], [-8.9, 1.75, 32.64], [-1.03, 3.14, 32.44], [-6.09, 2.71, 32.62], [-4.4, 4.97, 32.34], [-3.09, 2.27, 32.29], [-1.44, 5.29, 31.83], [-6.45, 0.64, 31.97], [-8.19, 4.66, 31.55], [-9.63, 0.55, 30.84], [-4.55, 3.14, 31.3], [-0.62, 2.39, 30.44], [-3.15, 0.5, 30.37], [-5.12, 1.5, 30.4], [-3.37, 3.79, 29.9]], "relaxed_positions_A": [[-6.58, 5.17, 7.6], [-6.58, 3.13, 7.44], [-4.93, 2.66, 8.23], [-4.93, 0.78, 8.47], [-4.93, 3.48, 9.99], [-4.93, 5.35, 10.21], [-6.58, 0.51, 11.02], [-6.58, 2.69, 11.09], [-6.58, 5.36, 13.12], [-6.58, 3.18, 13.2], [-4.93, 2.67, 14.06], [-4.93, 0.8, 14.21], [-4.93, 3.48, 15.76], [-4.93, 5.36, 15.91], [-6.58, 0.5, 16.77], [-6.58, 2.68, 16.85], [-6.58, 5.36, 18.88], [-6.58, 3.18, 18.96], [-4.93, 2.67, 19.82], [-4.93, 0.8, 19.97], [-4.93, 3.48, 21.52], [-4.93, 5.36, 21.67], [-6.58, 0.5, 22.53], [-6.58, 2.68, 22.61], [-6.6, -0.0, 24.66], [-6.62, 3.18, 24.72], [-4.95, 2.68, 25.51], [-4.94, 0.81, 25.7], [-4.99, 3.52, 27.2], [-4.95, 0.02, 27.44], [-6.6, 0.42, 28.28], [-6.53, 2.48, 28.23], [-3.29, 5.17, 7.6], [-3.29, 3.13, 7.44], [-1.64, 2.66, 8.23], [-1.65, 0.78, 8.47], [-1.65, 3.48, 9.99], [-1.64, 5.35, 10.21], [-3.29, 0.51, 11.02], [-3.29, 2.69, 11.09], [-3.29, 5.36, 13.12], [-3.29, 3.18, 13.2], [-1.64, 2.67, 14.06], [-1.64, 0.8, 14.21], [-1.64, 3.48, 15.76], [-1.64, 5.36, 15.91], [-3.29, 0.5, 16.77], [-3.29, 2.68, 16.85], [-3.29, 5.36, 18.88], [-3.29, 3.18, 18.96], [-1.64, 2.67, 19.82], [-1.64, 0.8, 19.97], [-1.64, 3.48, 21.52], [-1.64, 5.36, 21.67], [-3.29, 0.5, 22.53], [-3.29, 2.68, 22.61], [-3.27, 0.02, 24.66], [-3.27, 3.2, 24.72], [-1.6, 2.68, 25.54], [-1.59, 0.82, 25.72], [-1.55, 3.53, 27.21], [-1.57, 0.03, 27.44], [-3.24, 0.62, 28.16], [-3.27, 2.76, 28.1], [-0.0, 5.17, 7.6], [-0.0, 3.13, 7.44], [-8.22, 2.66, 8.23], [-8.22, 0.78, 8.47], [-8.22, 3.48, 9.99], [-8.22, 5.35, 10.21], [-0.0, 0.51, 11.02], [-0.0, 2.69, 11.09], [0.0, 5.36, 13.12], [0.0, 3.18, 13.2], [-8.22, 2.67, 14.06], [-8.22, 0.8, 14.21], [-8.22, 3.48, 15.76], [-8.22, 5.36, 15.91], [0.0, 0.5, 16.77], [0.0, 2.68, 16.85], [0.0, 5.36, 18.88], [0.0, 3.18, 18.96], [-8.22, 2.67, 19.82], [-8.22, 0.8, 19.97], [-8.22, 3.48, 21.52], [-8.22, 5.36, 21.67], [0.0, 0.5, 22.53], [0.0, 2.68, 22.61], [-9.84, 5.36, 24.63], [-9.83, 3.19, 24.7], [-8.24, 2.64, 25.61], [-8.25, 0.76, 25.8], [-8.24, 3.41, 27.37], [-8.24, 5.3, 27.55], [-9.85, 0.41, 28.52], [-0.05, 2.61, 28.41], [-3.89, 1.39, 48.56], [-2.23, 4.1, 48.04], [-4.3, 3.35, 48.01], [-6.32, 4.58, 47.86], [-7.48, 3.26, 47.03], [-2.7, 0.54, 47.32], [-9.07, 2.04, 46.82], [-0.98, 3.35, 46.36], [-5.73, 2.49, 46.35], [-4.04, 4.94, 46.1], [-2.88, 2.24, 45.98], [-1.14, 0.08, 45.84], [-6.07, 0.38, 45.91], [-8.1, 4.5, 45.6], [-9.24, 0.83, 45.06], [-4.32, 3.28, 44.89], [-0.5, 2.38, 44.34], [-2.44, 0.8, 44.1], [-7.41, 1.45, 44.17], [-5.81, 4.39, 43.88], [-4.49, 1.7, 43.65], [-2.88, 4.05, 43.55], [-7.88, 3.54, 43.5], [-9.81, 5.06, 43.26], [-1.07, 3.39, 42.65], [-6.0, 0.71, 42.65], [-2.18, 1.73, 42.08], [-4.17, 3.28, 41.8], [-9.13, 2.7, 41.76], [-7.47, 5.06, 41.55], [-6.22, 2.38, 41.44], [-4.58, 0.02, 41.23], [-9.52, 0.59, 41.19], [-1.67, 4.41, 40.92], [-2.77, 0.71, 40.34], [-7.7, 3.39, 40.34], [-3.86, 2.37, 39.76], [-5.87, 0.83, 39.49], [-0.95, 1.4, 39.45], [-9.18, 4.41, 39.24], [-7.92, 1.72, 39.13], [-6.27, 4.08, 38.92], [-1.37, 3.5, 38.88], [-3.35, 5.05, 38.6], [-4.46, 3.39, 38.02], [-9.39, 0.71, 38.02], [-5.58, 1.73, 37.45], [-7.56, 3.28, 37.17], [-2.66, 2.7, 37.13], [-1.0, 5.06, 36.92], [-9.61, 2.38, 36.81], [-7.98, 0.02, 36.6], [-3.05, 0.59, 36.56], [-5.07, 4.41, 36.29], [-6.16, 0.71, 35.71], [-1.23, 3.39, 35.71], [-7.27, 2.38, 35.11], [-9.18, 0.84, 34.79], [-4.33, 1.37, 34.82], [-2.73, 4.39, 34.68], [-1.39, 1.68, 34.47], [-9.69, 4.09, 34.21], [-4.79, 3.48, 34.33], [-6.78, 5.08, 34.02], [-7.88, 3.47, 33.29], [-2.87, 0.63, 33.46], [-8.9, 1.76, 32.64], [-1.04, 3.14, 32.44], [-6.09, 2.73, 32.63], [-4.41, 4.99, 32.35], [-3.1, 2.28, 32.31], [-1.44, 5.29, 31.84], [-6.46, 0.66, 31.99], [-8.2, 4.67, 31.57], [-9.64, 0.55, 30.85], [-4.56, 3.17, 31.3], [-0.62, 2.4, 30.46], [-3.15, 0.51, 30.38], [-5.13, 1.53, 30.4], [-3.36, 3.79, 29.91]], "largest_force_eV_per_A": 0.038}, "notes_on_the_results": {"warnings": ["YScO₃'s bare levels, and so the dipole, are those of its partly filled plane, and may be far from a real surface's. So may the line-up, where the crystals hardly bond."]}, "run_times": ["structure search with the learned potential PET-MAD and D3 (176 atoms): 427 s on 16 vCPUs (AMD EPYC).", "r²SCAN+rVV10 potentials and edges of a bulk crystal in our DFT code, 2 runs (8 to 20 atoms): 5 to 13 s each on 16 vCPUs (AMD EPYC).", "HSE06 band edges of a bulk crystal in our DFT code (8 atoms): 9 s on 16 vCPUs (AMD EPYC).", "HSE06 band edges of a bulk crystal in our DFT code (20 atoms): 14 s on 60 vCPUs (AMD EPYC).", "r²SCAN+rVV10 relaxation of a slab in our DFT code, 5 runs (80 to 176 atoms): 72 to 514 s each on 16 vCPUs (AMD EPYC, Intel Xeon).", "r²SCAN+rVV10 single point of a slab in our DFT code, 5 runs (80 to 176 atoms): 28 to 154 s each on 16 vCPUs (AMD EPYC, Intel Xeon)."]}